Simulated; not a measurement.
{"reaction": "ZnCl2 + Si2H6 → ZnHCl + SiH3SiH2Cl", "what": "Exchange of ligands in the gas: Cl on Zn changes places with H on the Si of Si2H6.", "about": "One reaction of two uncharged molecules in the gas. The first is a precursor for atomic layer or chemical vapour deposition, a fragment of one or the product of its earlier exchanges, and the other a co-reactant, etchant, by-product or radical that it may meet. Such reactions run where doses overlap, and are only analogues of those on a surface. The reaction was listed by rule, so the same pair may react faster in another way, and its molecules may never have been made. Each is taken as a monomer, though some, such as BH3 and many of Al's, dimerise. Formulas show which atoms are joined, and no multiple bonds.", "method": {"program": "PySCF 2.15.1, in Gaussian basis sets with density fitting. Elements beyond Kr have scalar-relativistic core potentials, and lighter ones no relativity.", "search": "The learned potential OrbMol-v2 searched each molecule's shapes, conformers and spins. It sought the path from random guesses with the bonds half made, and by drawing the free molecules together, and followed each saddle down on both sides. Isomers of one complex are taken to interconvert freely.", "structures": "The lowest few forms of each molecule and the lowest path's saddles were relaxed in ωB97X-D3(BJ), in def2-TZVP with def2-SVP on C and H. So were that path's intermediates, and the reactants' complex and the deepest one where the potential binds them by over 34 kJ/mol, in one whole spin. That functional also gave the harmonic vibrations (by finite differences), the dipoles, the Mayer bond orders and the Hirshfeld charges, whose free atoms are spherical, spin-restricted Hartree–Fock ones.", "energies": "Single points on those structures in def2-TZVPD, with no counterpoise correction. ωB97M-V is the main method, and each molecule has the spin that is lowest in it. Open shells are unrestricted, and so is a singlet saddle, pair's complex or molecule with a partly filled d shell, where ωB97X-D3(BJ) finds that lower. Those states were tested for stability only in that functional, from which the others start. The d⁰ molecules of Cr, Ru and Os were tested too, unless a doubt says otherwise, but are taken as open shells only where all four functionals prefer that by 8 kJ/mol or more, since exact exchange favours it. Other singlet molecules are restricted and untested. r²SCAN has no exact exchange, and usually puts barriers too low. Spin–orbit coupling is left out, but for the levels of free O, OH and halogen atoms, which are from separate first-order PBE0 runs in our DFT code.", "CCSD(T)": "On restricted Hartree–Fock orbitals with a frozen core, in def2-TZVPP, plus MP2's change on going to def2-QZVPP. It isn't extrapolated to a complete basis. Transition metals' outer s and p shells, and the d shells of Ga to Br and In to I, are correlated in these valence bases with no counterpoise correction, which overbinds their saddles and complexes (by up to 26 kJ/mol, or 39%, in a few tests in MP2).", "thermal_terms": "Ideal gases at 1 bar, of rigid rotors with unscaled harmonic vibrations, each in one conformer. The entropy of modes under about 100 cm⁻¹ is damped by Grimme's formula. All the methods share these terms.", "rates": "Transition-state theory from the free reactants over each saddle, with Eckart's tunnelling. That is in series with their meeting, as hard spheres 5 Å across, and with the products' parting, by detailed balance with such a meeting (or for a single product, with its falling apart at kT/h). They're forward rates, in the limit of high pressure, with any complex in a steady state. An error of 10 kJ/mol changes one eightfold at 300 °C. The shared entropies' error can be tenfold too, and isn't in the spread."}, "known_errors": ["Against measurements on small molecules, ωB97M-V missed three of our five marks. Its reaction enthalpies are off by 7 kJ/mol on average (8%) in 27 cases with no transition metal, which passed, and by 20 (24%) in 14 with one, which missed. Its 16 rates of abstraction are off threefold on average, which passed. Its 12 other rates are off twentyfold, and their changes between like cases by 106%, which missed. The worst are its only two of transition metals: Ti(NMe2)4 with NH3 is ten million times too slow, for no known reason, and Fe(CO)4 with H2, which changes spin, 20,000 times too fast. Its 20 activation energies are off by 7 kJ/mol (42%), which missed. In that order CCSD(T), which lacks that Ti case, is off by 6%, 16%, elevenfold, eightfold and 21%. Four more cases have no calculated rate. Nearly all the rates are of silanes and germanes, and none is of Mo, W, Ru, Rh or Ir, nor of an exchange between centres, a silylation, an addition to an oxo or a transfer of O.", "In 47 random cases with a rate, most of them small, a separate search from other random starts gave one over ten times higher in 1 (2%), by 300,000 times, and over ten times lower in 2.", "DFT refines only the potential's lowest saddle for a stage, unless that fails. "], "molecules": {"ZnCl2": {"spin": "singlet", "reacting_bonds": ["Zn–Cl 2.08 Å, order 1.10"], "charges_e": ["Zn +0.56"], "dipole_D": 0.03, "symmetry_number": 2}, "Si2H6": {"spin": "singlet", "reacting_bonds": ["Si–H 1.49 Å, order 0.95"], "charges_e": ["Si +0.20"], "dipole_D": 0.0, "symmetry_number": 6}, "ZnHCl": {"spin": "singlet", "reacting_bonds": ["Zn–H 1.52 Å, order 0.96"], "charges_e": ["Zn +0.45"], "dipole_D": 1.77, "symmetry_number": 1}, "SiH3SiH2Cl": {"spin": "singlet", "reacting_bonds": ["Si–Cl 2.06 Å, order 1.11"], "charges_e": ["Si +0.25"], "dipole_D": 1.44, "symmetry_number": 1}}, "reaction_enthalpy_at_298_K_kJ_mol": {"ωB97M-V": 22.5, "PW6B95-D3(BJ)": 25.9, "PBE0-D3(BJ)": 25.2, "r²SCAN-D4": 23.5, "CCSD(T)": 32.9, "range": "10.4 kJ/mol, 40% of their mean size", "signs": "agree"}, "of_which_zero_point_kJ_mol": -1.2, "reaction_entropy_at_298_K_J_mol_K": 18.0, "ωB97M-V_reaction_free_energy_at_1_bar_kJ_mol": {"100 °C": 15.7, "200 °C": 13.7, "300 °C": 11.7, "400 °C": 9.6}, "paths": [{"whole_spin": "singlet", "tries": 192, "path": "The lowest found. A lower one may exist.", "stages": [{"saddle_between": "the reactants' complex and the products' complex, by descents in DFT", "imaginary_mode_cm-1": "300i", "enthalpy_over_the_free_reactants_at_298_K_kJ_mol": {"ωB97M-V": 90.9, "PW6B95-D3(BJ)": 81.5, "PBE0-D3(BJ)": 80.0, "r²SCAN-D4": 79.9, "CCSD(T)": 91.5, "range": "11.6 kJ/mol, 14% of their mean size", "signs": "agree"}, "of_which_zero_point_kJ_mol": 3.3, "entropy_at_298_K_J_mol_K": -140.1, "parting": ["Zn–Cl 2.33 Å, order 0.53", "Si–H 1.76 Å, order 0.41"], "forming": ["Zn–H 1.65 Å, order 0.54", "Si–Cl 2.34 Å, order 0.65"], "other_bonds_between_the_two": ["Zn–Si 2.78 Å, order 0.22"], "charge_on_the_first_reactants_atoms_e": 0.0, "structure_Å": "Zn 0.00 0.00 0.00; Cl 0.04 1.38 -1.60; Cl -1.76 -1.00 1.16; Si 0.20 -2.09 1.82; H -0.71 -2.92 2.66; H 1.39 -1.96 2.71; H 0.89 -0.56 1.28; Si 0.63 -3.04 -0.26; H 2.03 -3.48 -0.44; H -0.32 -4.12 -0.61; H 0.38 -1.90 -1.22"}]}], "rates": {"°C": [100, 200, 300, 400], "log10_rate_constant_cm3_per_molecule_and_s": {"ωB97M-V": [-26.5, -23.7, -21.9, -20.6], "PW6B95-D3(BJ)": [-25.2, -22.7, -21.0, -19.8], "PBE0-D3(BJ)": [-25.0, -22.5, -20.9, -19.7], "r²SCAN-D4": [-25.0, -22.5, -20.9, -19.7], "CCSD(T)": [-26.6, -23.8, -21.9, -20.6], "range": [1.6, 1.3, 1.0, 0.9]}, "ωB97M-V_log10_chance_per_collision": [-17.0, -14.3, -12.5, -11.2], "ωB97M-V_limited_at_300_°C_by": "a saddle", "ωB97M-V_tunnelling_factor_at_the_highest_saddle": [1.1, 1.0, 1.0, 1.0]}, "run_times": ["search over shapes, conformers and spins, with the learned potential OrbMol-v2, 4 runs (3 to 8 atoms): 11 to 16 s each on 4 vCPUs (Intel Xeon).", "ωB97X-D3(BJ) relaxations and vibrations, and single points in four functionals, in PySCF, 4 runs (3 to 8 atoms): 38 to 114 s each on 4 vCPUs (AMD EPYC, Intel Xeon).", "search for a reaction's path, with the learned potential OrbMol-v2, 2 runs (11 atoms): 148 to 522 s each on 16 vCPUs (AMD EPYC).", "ωB97X-D3(BJ) saddle search and vibrations, and single points in four functionals, in PySCF (11 atoms): 1,010 s on 8 vCPUs (AMD EPYC).", "CCSD(T) in a triple-zeta basis, and MP2 in that and a quadruple-zeta one, in PySCF (11 atoms): 1,568 s on 16 vCPUs (Intel Xeon).", "CCSD(T) in a triple-zeta basis, and MP2 in that and a quadruple-zeta one, in PySCF, 4 runs (3 to 8 atoms): 51 to 179 s each on 4 vCPUs (AMD EPYC, Intel Xeon)."]}